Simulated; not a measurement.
{"formula": "GdY3Au4", "space_group": "Pm", "property": "Bader charges", "method": {"name": "r²SCAN, with Bader's analysis of the density", "program": "our DFT code", "known_error": "In our tests on over 100 crystals, our DFT code's and VASP's mean charges of an element differed by 0.01 e in the median, and by about 0.3 e at most, in perchlorates, where our DFT code's match a calculation with all the electrons."}, "notes": ["A Bader charge is not an oxidation state: in a salt it's usually smaller, and in an alloy it also counts how the atoms share the space.", "Our own script averages the atoms' charges, and gives any maximum of the density on a bond between two like atoms of a non-metal or metalloid to those atoms.", "Electrons between the atoms, as in an electride, count as an atom's unless the density has a maximum there.", "The values leave out spin–orbit coupling.", "The remaining notes are on the crystal's structure and ground state.", "r²SCAN can choose the wrong magnetic order in a metal."], "structure": {"cell": {"a": 5.662, "b": 4.703, "c": 7.205, "beta": 90.51}, "sites": [["Gd", "1a", 0, 0, 0], ["Y", "1a", 0.2004, 0, 0.4986], ["Y", "1b", 0.4984, 0.5, 0.1271], ["Y", "1b", 0.6994, 0.5, 0.6253], ["Au", "1a", 0.5047, 0, 0.853], ["Au", "1a", 0.693, 0, 0.3532], ["Au", "1b", 0.0047, 0.5, 0.2763], ["Au", "1b", 0.1962, 0.5, 0.7693]], "relaxed_in": "r²SCAN", "starting_structure": "a guess, made by putting other elements into another crystal's structure, and relaxing or resizing it with learned potentials"}, "values": {"mean_charges_e": {"Gd": 1.56, "Y": 1.73, "Au": -1.69}, "mean_basin_volumes_Å3": {"Gd": 18.7, "Y": 16.2, "Au": 31.1}}, "ground_state": {"method": "r²SCAN", "program": "our DFT code", "energy_above_hull_meV_per_atom": 10, "magnetic_order": "antiferromagnetic"}, "run_times": {"this_property": ["Our DFT code, r²SCAN single point with Bader charges (16 atoms, 240 k-points, spin-polarised): 3.8 min on 16 vCPUs (Intel Xeon)."]}}